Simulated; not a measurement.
{"material": "Pm-3n V₃Si(100) on R-3m MgCN₂(01-12)", "family": "metals on semiconductors and insulators", "design": {"substrate": "MgCN2", "film": "V3Si", "fit": 1}, "method": "One abrupt interface between two stoichiometric slabs in vacuum, at 0 K, with the film strained to the substrate. Each crystal was relaxed beforehand in r²SCAN+rVV10 in VASP. The learned potential PET-MAD ranked its faces and endings, and with D3 chose the arrangement, and but for a ferromagnet set the film's thinning and inner displacements and each slab's far face, which DFT holds as they are. r²SCAN+rVV10 in our DFT code (PAW, 480 eV, dipole correction) relaxed up to 6 Å on each side of the interface, and the same atoms of each slab alone, for up to three pairs of endings. The values are those of the pair with the highest work of separation less what its two cuts cost in the potential. Band edges are those of the unstrained bulk crystals in HSE06, plus any spin–orbit shift from r²SCAN in VASP, lined up by the atoms' potentials in each slab's middle, and followed to the interface along any field there.", "check_against_measurements": {"summary": "The barriers were compared with published measurements on 249 pairs, whatever face was measured and with a pair's two barriers related by its measured gap, and were 0.45 eV off for electrons and 0.53 for holes (root mean square), with the largest misses on wide gaps. Their differences between two substrates under one metal beat predicting none, though for electrons only narrowly without the gaps of over 5 eV, but those between two metals on one substrate didn't: they were 0.44 eV off against 0.38, though 70% of those measured at 0.2 eV or more had the right sign. The works were compared with those of 62 pairs, mostly from liquid drops on ceramics or glass and then raised by 28% (the median by which the solid metals' calculated surface energies exceed their liquids' measured surface tensions), and were 0.76 J/m² too high on average, most of all on nitrides, SiC and diamond, and their differences were worse than predicting none (1.04 against 0.54 J/m²). The dipole is unchecked. Where two metals' barriers were calculated to differ by 0.65 eV or more, the measured difference was typically a third of that, so a ranking of metals is the calculation's, and may not hold in real contacts. The 25 electron barriers that were calculated at 0.6 eV or less, with 1.5 eV or more for holes, were 0.5 eV too low on average. About a fifth of the library was added after this comparison: most of its magnets, ordered alloys and semimetals, every crystal of over 24 atoms, and those with Pr, Nd or a noble gas. Eleven electron barriers with those metals, seven of them Cr's, were then 0.77 eV off, or 0.43 without Cr on BN, which was 2.2 eV too low. Three more were stopped unfinished.", "properties": {"electron barrier": {"bar": "missed, with an error in a change of substrate of 0.63 eV, against a bar of 0.40 and 1.31 for predicting no change", "least_change_taken_as_resolved": "0.65 eV"}, "hole barrier": {"bar": "missed, with an error in a change of substrate of 0.80 eV, against a bar of 0.40 and 1.71 for predicting no change", "least_change_taken_as_resolved": "0.8 eV"}}, "failed": {"a barrier's change between two metals on one substrate": "an error of 0.44 eV, against a bar of 0.40 and 0.38 for predicting no change", "work of separation": "an error in a change of 1.04 J/m², against a bar of 0.45 and 0.54 for predicting no change"}}, "known_limit": "Against measurements of liquid metals on crystals with a gap, this method's works of separation did worse than predicting no change. They are those of ideal, clean faces, and can be many times the measured ones, above all on diamond, SiC and nitrides. Where a line on other endings gives only their values, their warnings weren't printed. Such an ending may have a field, charge in its bands, next to no gap or rearranged atoms, as about half of those in a test of junctions did. Our DFT code often warns that a k-mesh, which is shifted off Γ, lacks the crystal's symmetry. For 107 bulk crystals with that warning, the HSE06 gaps were within 0.1 eV of VASP's. Its effect on the slabs is untested.", "warnings": ["Nothing tests whether the two crystals would react, or whether this interface could be grown. Other faces, endings or oxygen contents can give very different values."], "substrate": {"formula": "MgCN2", "space_group": "R-3m", "lattice_lengths_A": [3.243, 3.243, 14.116], "face": "(01-12)", "cells_in_the_ending": 1, "outer_planes_before_relaxing": "N, MgC at 0.5 Å, N at 0.9 Å, N at 2.6 Å", "hse06_gap_eV": 5.03, "spin_orbit_coupling_included": false, "bare_ionisation_energy_eV": 6.16, "bare_electron_affinity_eV": 1.13}, "film": {"formula": "V3Si", "space_group": "Pm-3n", "lattice_lengths_A": [4.673, 4.673, 4.673], "face": "(100)", "cells_in_the_ending": 1, "outer_planes_before_relaxing": "V, V₂Si at 1.2 Å, V at 2.3 Å", "bare_work_function_eV": 3.74}, "fit": "3 cells of V₃Si(100) on 4 of MgCN₂(01-12), with [011] along [2-1-10], in 65.7 Å² and 172 atoms; the film is strained by +2.2% and −1.9% in the plane and +0.0% along its normal", "values": {"electron_barrier_eV": 1.71, "hole_barrier_eV": 3.32, "work_of_separation_J_per_m2": 1.01, "shortest_distance_across_A": 2.01, "interface_dipole_eV": 0.91}, "standard_errors": {}, "definitions": {"electron_barrier_eV": "The substrate's conduction edge less the Fermi level.", "hole_barrier_eV": "The Fermi level less the substrate's valence edge.", "work_of_separation_J_per_m2": "The energy to part the interface into two relaxed slabs, with the film still strained.", "shortest_distance_across_A": "The shortest distance between an atom of the substrate and one of the film.", "interface_dipole_eV": "How far joining raises the film's levels against the substrate's, from where a common vacuum level puts them."}, "search": ["the learned potential PET-MAD, with D3's dispersion, relaxed 32 placings of 2 pairs of endings, and has a work of separation of 1.26 J/m² for this one", "MgCN₂ ends, before relaxing and in one cell of its face, in N, MgC at 0.5 Å, N at 0.9 Å, N at 2.6 Å", "V₃Si ends, before relaxing and in one cell of its face, in V, V₂Si at 1.2 Å, V at 2.3 Å"], "other_endings": ["in the same DFT with V₃Si ending in V₂Si, V at 1.2 Å, V₂Si at 2.3 Å, which ranks 0.06 J/m² behind: electron barrier 2.12 eV, hole barrier 2.90 eV, dipole +1.14 eV and work of separation 0.94 J/m²"], "bonding": "shortest distance across 2.01 Å (V–N, the film's atom first); contacts within 1.17 times their covalent radii and 0.7 Å of both atoms' shortest: V–N 12.2 per nm² at 2.01–2.55 Å, V–C 6.1 per nm² at 2.08–2.64 Å, V–Mg 7.6 per nm² at 2.63–3.41 Å", "structure": {"cell_A": [[-6.486, 0.0, 0.0], [-3.243, -10.128, 0.0], [0.0, 0.0, 43.2]], "symbols": "N Mg C N N Mg C N N Mg C N N Mg C N N Mg C N N Mg C N N Mg C N N Mg C N N Mg C N N Mg C N N Mg C N N Mg C N N Mg C N N Mg C N N Mg C N N Mg C N N Mg C N N Mg C N N Mg C N N Mg C N N Mg C N N Mg C N N Mg C N N Mg C N N Mg C N N Mg C N N Mg C N N Mg C N V V Si V V V Si V V V Si V V V Si V V V Si V V V Si V V V Si V V V Si V V V Si V V V Si V V V Si V V V Si V V V Si V V V Si V V V Si V", "substrate_atoms": 112, "positions_from_the_learned_potential_A": [[-4.87, -2.59, 7.42], [-3.24, -1.28, 7.86], [-4.86, -3.75, 7.75], [-4.86, -4.93, 8.12], [-3.24, -1.51, 9.99], [-4.87, -0.12, 10.36], [-6.49, -2.65, 10.41], [-6.49, -3.8, 10.82], [-4.86, -0.48, 12.54], [-6.49, -4.15, 12.99], [-4.86, -1.62, 12.99], [-4.86, -2.76, 13.45], [-3.24, -4.51, 15.15], [-4.86, -3.11, 15.6], [-3.24, -0.58, 15.6], [-6.49, -1.72, 16.06], [-4.86, -3.47, 17.76], [-6.49, -2.08, 18.21], [-4.86, -4.61, 18.21], [-4.86, -0.68, 18.66], [-3.22, -2.41, 20.44], [-4.86, -1.02, 20.84], [-6.46, -3.56, 20.85], [-6.44, -4.72, 21.27], [-4.87, -1.5, 23.08], [-6.56, -5.05, 23.34], [-4.92, -2.58, 23.64], [-4.99, -3.71, 24.16], [-1.62, -2.59, 7.42], [-6.49, -1.28, 7.86], [-1.62, -3.75, 7.75], [-1.62, -4.93, 8.12], [-6.49, -1.51, 9.99], [-1.62, -0.12, 10.36], [-3.24, -2.65, 10.41], [-3.24, -3.8, 10.82], [-1.62, -0.48, 12.54], [-3.24, -4.15, 12.99], [-1.62, -1.62, 12.99], [-1.62, -2.76, 13.45], [-6.49, -4.51, 15.15], [-1.62, -3.11, 15.6], [-6.49, -0.58, 15.6], [-3.24, -1.72, 16.06], [-1.62, -3.47, 17.76], [-3.24, -2.08, 18.21], [-1.62, -4.61, 18.21], [-1.62, -0.68, 18.66], [-6.49, -2.42, 20.44], [-1.61, -0.98, 20.77], [-3.28, -3.56, 20.85], [-3.32, -4.71, 21.27], [-1.57, -1.27, 23.1], [-3.19, -5.03, 23.32], [-1.61, -2.48, 23.32], [-1.65, -3.67, 23.61], [-4.87, -7.65, 7.42], [-3.24, -6.35, 7.86], [-4.86, -8.81, 7.75], [-4.86, -10.0, 8.12], [-3.24, -6.57, 9.99], [-4.87, -5.18, 10.36], [-6.49, -7.72, 10.41], [-6.49, -8.87, 10.82], [-4.86, -5.55, 12.54], [-6.49, -9.22, 12.99], [-4.86, -6.69, 12.99], [-4.86, -7.82, 13.45], [-3.24, -9.57, 15.15], [-4.86, -8.18, 15.6], [-3.24, -5.65, 15.6], [-6.49, -6.79, 16.06], [-4.86, -8.53, 17.76], [-6.49, -7.14, 18.21], [-4.86, -9.67, 18.21], [-4.86, -5.75, 18.66], [-3.26, -7.48, 20.43], [-4.87, -6.1, 20.76], [-6.46, -8.63, 20.89], [-6.45, -9.76, 21.35], [-4.86, -6.4, 23.54], [-3.21, -0.0, 23.49], [-4.75, -7.38, 24.43], [-4.8, -8.69, 24.46], [-8.11, -7.65, 7.42], [-6.49, -6.35, 7.86], [-8.11, -8.81, 7.75], [-8.11, -10.0, 8.12], [-6.49, -6.57, 9.99], [-8.11, -5.18, 10.36], [-3.24, -7.72, 10.41], [-3.24, -8.87, 10.82], [-8.11, -5.55, 12.54], [-3.24, -9.22, 12.99], [-8.11, -6.69, 12.99], [-8.11, -7.82, 13.45], [-6.49, -9.57, 15.15], [-8.11, -8.18, 15.6], [-6.49, -5.65, 15.6], [-3.24, -6.79, 16.06], [-8.11, -8.53, 17.76], [-3.24, -7.14, 18.21], [-8.11, -9.67, 18.21], [-8.11, -5.75, 18.66], [-6.48, -7.5, 20.44], [-8.11, -6.08, 20.74], [-3.25, -8.62, 20.88], [-3.25, -9.75, 21.34], [-8.12, -6.42, 22.92], [-3.29, -10.02, 23.5], [-8.09, -7.56, 23.32], [-8.07, -8.73, 23.67], [-3.87, -1.17, 35.75], [-5.65, -3.02, 35.75], [-6.38, -0.41, 35.78], [-8.0, -8.85, 34.8], [-5.58, -1.28, 33.51], [-3.94, -9.67, 33.51], [-3.14, -0.41, 33.48], [-8.0, -8.85, 32.38], [-3.94, -1.27, 31.21], [-5.58, -2.93, 31.21], [-6.38, -0.41, 31.21], [-8.0, -8.85, 30.03], [-5.59, -1.27, 28.87], [-3.94, -9.71, 28.85], [-3.12, -0.42, 28.88], [-8.02, -8.87, 27.73], [-3.89, -1.3, 26.63], [-5.59, -3.06, 26.37], [-6.38, -0.51, 26.52], [-7.98, -8.87, 25.67], [-7.11, -4.54, 35.75], [-2.41, -6.4, 35.75], [-3.14, -3.78, 35.78], [-1.52, -2.1, 34.8], [-2.33, -4.66, 33.51], [-3.94, -2.92, 33.51], [-6.38, -3.79, 33.48], [-1.52, -2.1, 32.38], [-7.18, -4.64, 31.21], [-2.34, -6.3, 31.21], [-3.14, -3.79, 31.21], [-1.52, -2.09, 30.06], [-2.33, -4.65, 28.92], [-3.94, -2.92, 28.9], [-6.37, -3.77, 28.89], [-1.51, -2.09, 27.66], [-7.18, -4.6, 26.67], [-2.38, -6.3, 26.65], [-3.13, -3.82, 26.66], [-1.61, -2.16, 25.42], [-3.87, -7.92, 35.75], [-5.65, -9.78, 35.75], [-6.38, -7.16, 35.78], [-4.76, -5.47, 34.8], [-5.58, -8.03, 33.51], [-7.19, -6.3, 33.51], [-3.14, -7.16, 33.48], [-4.76, -5.47, 32.38], [-3.94, -8.02, 31.21], [-5.58, -9.68, 31.21], [-6.38, -7.16, 31.21], [-4.76, -5.47, 30.05], [-5.57, -8.03, 28.89], [-7.19, -6.28, 28.93], [-3.16, -7.16, 28.89], [-4.76, -5.48, 27.73], [-3.97, -7.99, 26.38], [-5.58, -9.65, 26.43], [-6.43, -7.09, 26.67], [-4.81, -5.51, 25.39]], "relaxed_positions_A": [[-4.87, -2.59, 7.42], [-3.24, -1.28, 7.86], [-4.86, -3.75, 7.75], [-4.86, -4.93, 8.12], [-3.24, -1.51, 9.99], [-4.87, -0.12, 10.36], [-6.49, -2.65, 10.41], [-6.49, -3.8, 10.82], [-4.86, -0.48, 12.54], [-6.49, -4.15, 12.99], [-4.86, -1.62, 12.99], [-4.86, -2.76, 13.45], [-3.24, -4.51, 15.15], [-4.86, -3.11, 15.6], [-3.24, -0.58, 15.6], [-6.49, -1.72, 16.06], [-4.86, -3.47, 17.76], [-6.49, -2.08, 18.21], [-4.86, -4.61, 18.21], [-4.86, -0.68, 18.66], [-3.22, -2.42, 20.39], [-4.86, -1.04, 20.9], [-6.46, -3.57, 20.81], [-6.44, -4.72, 21.24], [-4.86, -1.46, 23.03], [-6.57, -5.02, 23.37], [-4.91, -2.57, 23.56], [-4.96, -3.69, 24.07], [-1.62, -2.59, 7.42], [-6.49, -1.28, 7.86], [-1.62, -3.75, 7.75], [-1.62, -4.93, 8.12], [-6.49, -1.51, 9.99], [-1.62, -0.12, 10.36], [-3.24, -2.65, 10.41], [-3.24, -3.8, 10.82], [-1.62, -0.48, 12.54], [-3.24, -4.15, 12.99], [-1.62, -1.62, 12.99], [-1.62, -2.76, 13.45], [-6.49, -4.51, 15.15], [-1.62, -3.11, 15.6], [-6.49, -0.58, 15.6], [-3.24, -1.72, 16.06], [-1.62, -3.47, 17.76], [-3.24, -2.08, 18.21], [-1.62, -4.61, 18.21], [-1.62, -0.68, 18.66], [-6.49, -2.42, 20.39], [-1.61, -0.99, 20.81], [-3.27, -3.57, 20.82], [-3.32, -4.71, 21.24], [-1.58, -1.24, 23.03], [-3.17, -5.02, 23.36], [-1.61, -2.46, 23.2], [-1.64, -3.63, 23.56], [-4.87, -7.65, 7.42], [-3.24, -6.35, 7.86], [-4.86, -8.81, 7.75], [-4.86, -10.0, 8.12], [-3.24, -6.57, 9.99], [-4.87, -5.18, 10.36], [-6.49, -7.72, 10.41], [-6.49, -8.87, 10.82], [-4.86, -5.55, 12.54], [-6.49, -9.22, 12.99], [-4.86, -6.69, 12.99], [-4.86, -7.82, 13.45], [-3.24, -9.57, 15.15], [-4.86, -8.18, 15.6], [-3.24, -5.65, 15.6], [-6.49, -6.79, 16.06], [-4.86, -8.53, 17.76], [-6.49, -7.14, 18.21], [-4.86, -9.67, 18.21], [-4.86, -5.75, 18.66], [-3.26, -7.49, 20.38], [-4.87, -6.14, 20.87], [-6.47, -8.64, 20.84], [-6.46, -9.77, 21.3], [-4.87, -6.43, 23.47], [-3.2, 0.02, 23.54], [-4.8, -7.4, 24.38], [-4.85, -8.73, 24.43], [-8.11, -7.65, 7.42], [-6.49, -6.35, 7.86], [-8.11, -8.81, 7.75], [-8.11, -10.0, 8.12], [-6.49, -6.57, 9.99], [-8.11, -5.18, 10.36], [-3.24, -7.72, 10.41], [-3.24, -8.87, 10.82], [-8.11, -5.55, 12.54], [-3.24, -9.22, 12.99], [-8.11, -6.69, 12.99], [-8.11, -7.82, 13.45], [-6.49, -9.57, 15.15], [-8.11, -8.18, 15.6], [-6.49, -5.65, 15.6], [-3.24, -6.79, 16.06], [-8.11, -8.53, 17.76], [-3.24, -7.14, 18.21], [-8.11, -9.67, 18.21], [-8.11, -5.75, 18.66], [-6.48, -7.5, 20.39], [-8.11, -6.08, 20.76], [-3.25, -8.63, 20.83], [-3.24, -9.76, 21.29], [-8.12, -6.38, 22.84], [-3.29, -10.02, 23.51], [-8.1, -7.53, 23.25], [-8.08, -8.71, 23.58], [-3.89, -1.18, 35.75], [-5.66, -3.03, 35.75], [-6.4, -0.42, 35.78], [-8.02, -8.86, 34.8], [-5.59, -1.29, 33.51], [-3.96, -9.68, 33.51], [-3.15, -0.42, 33.48], [-8.02, -8.86, 32.38], [-3.95, -1.28, 31.2], [-5.6, -2.94, 31.21], [-6.39, -0.42, 31.21], [-8.02, -8.86, 30.01], [-5.6, -1.29, 28.86], [-3.95, -9.7, 28.84], [-3.13, -0.43, 28.89], [-7.98, -8.87, 27.74], [-3.89, -1.29, 26.62], [-5.63, -3.04, 26.44], [-6.37, -0.48, 26.52], [-8.08, -8.75, 25.59], [-7.13, -4.55, 35.75], [-2.42, -6.41, 35.75], [-3.16, -3.79, 35.78], [-1.53, -2.1, 34.8], [-2.35, -4.66, 33.51], [-3.96, -2.93, 33.51], [-6.4, -3.79, 33.48], [-1.53, -2.11, 32.38], [-7.19, -4.65, 31.2], [-2.35, -6.31, 31.21], [-3.15, -3.8, 31.21], [-1.53, -2.1, 30.05], [-2.37, -4.64, 28.87], [-3.94, -2.94, 28.88], [-6.39, -3.78, 28.89], [-1.53, -2.1, 27.62], [-7.2, -4.62, 26.65], [-2.4, -6.3, 26.59], [-3.16, -3.81, 26.6], [-1.58, -2.18, 25.36], [-3.89, -7.93, 35.75], [-5.66, -9.79, 35.75], [-6.4, -7.17, 35.78], [-4.78, -5.48, 34.8], [-5.59, -8.04, 33.51], [-7.2, -6.3, 33.51], [-3.15, -7.17, 33.48], [-4.77, -5.48, 32.38], [-3.95, -8.03, 31.2], [-5.6, -9.69, 31.21], [-6.39, -7.17, 31.21], [-4.78, -5.49, 30.05], [-5.58, -8.03, 28.89], [-7.2, -6.29, 28.9], [-3.17, -7.16, 28.86], [-4.79, -5.48, 27.69], [-3.95, -8.05, 26.34], [-5.61, -9.7, 26.46], [-6.44, -7.1, 26.68], [-4.81, -5.56, 25.34]], "largest_force_eV_per_A": 0.035}, "run_times": ["structure search with the learned potential PET-MAD and D3 (172 atoms): 559 s on 16 vCPUs (AMD EPYC).", "r²SCAN+rVV10 potentials and edges of a bulk crystal in our DFT code (4 atoms): 4 s on 16 vCPUs (AMD EPYC).", "HSE06 band edges of a bulk crystal in our DFT code (4 atoms): 6 s on 16 vCPUs (AMD EPYC).", "r²SCAN+rVV10 relaxation of a slab in our DFT code, 6 runs (60 to 172 atoms): 73 to 923 s each on 16 vCPUs (AMD EPYC, Intel Xeon).", "r²SCAN+rVV10 single point of a slab in our DFT code, 5 runs (60 to 172 atoms): 75 to 328 s each on 16 vCPUs (AMD EPYC, Intel Xeon)."]}